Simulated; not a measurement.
{"title": "Diffusion of C through Mo, as an interstitial", "series": ["C in elemental metals, between the sites", "Light impurities in Mo, between the sites"], "method": "Plane-wave PAW DFT in VASP 6.6.1, in a neutral periodic cell of the ideal crystal, of fixed size, with no spin–orbit coupling. The supercells have no spin, though PBEsol tested the guest's main structures for a moment. The learned potentials PET-OMat-S 1.0 and PET-MAD-S 1.6 proposed structures and shaped the optimiser's steps, and give none of the values. r²SCAN relaxed them with quicker settings: a coarse 2×2×2 k-mesh, a smearing of 0.2 eV, a cutoff of 400 eV, and softer PAW datasets, some with fewer semicore shells. Those also gave the guest's force constants, by central differences with the host held still. Its final energies are single points at 500 eV, with the recommended or harder datasets, on a 5×5×5 mesh in the coarse mesh's density (Harris's energy), extrapolated from a smearing of 0.1 eV to none. For those each structure was given any symmetry that it had within 0.1 Å, and stretched to those datasets' lattice, which was relaxed at 800 eV. r²SCAN+rVV10, PBEsol and RPBE gave single points at those structures on the coarse mesh, stretched to each one's own lattice (for r²SCAN+rVV10 only to first order, by the pressure), and take r²SCAN's correction for the mesh and its force constants. Each relaxed its own gases and elements.", "search": "Between them the potentials found 2 forms and tried 31 paths. r²SCAN's runs on those that could matter numbered 3 for single points, 1 for relaxations and 1 for searches for saddles. Each new saddle that converged was followed down to its ends. Twenty random cases were searched again, harder and from another seed but with the same potentials. They gave no path that was over 0.02 eV (1%) lower. The guest may push out a host atom that stays near, but the crystal has no other defect. In a real film, grain boundaries are often much faster than the lattice.", "definitions": "A migration barrier is the highest saddle of the lowest path found on which the guest can travel without end in those directions, over its lowest form. Directions are on the conventional cell's three axes. The diffusivity is a lone interstitial's, from harmonic transition-state theory for each hop found, summed over the crystal's network of them. It counts only the guest's own vibrations, and leaves out the host's, tunnelling, recrossing, expansion, melting and changes of phase. The theory fails where a barrier is under a few kT, and an error of 0.1 eV is 0.75 decades at 400 °C. The activation energy and D₀ are those of the tangent to ln D against 1/kT. The permeability is the interstitials' steady flux times a film's thickness, with 1 bar of each named gas on one side and no guest on the other. It assumes a dilute solution, surfaces in equilibrium with the gases, and that no compound of the guest forms, so under a reactive gas it's only a coefficient, to be scaled down to the guest's real activity. A relaxation volume is the defect's swelling of the crystal at a fixed shape: the rise in the cell's pressure times its volume, over the bulk modulus for an even scaling of the perfect crystal. A free crystal's can differ much where the crystal is anisotropic or its atoms shift under pressure, and a small one even in sign. The strain energy is roughly what the even swelling would release, and hasn't been taken off.", "known_errors": "The main method was set against measurements of B, C, N or O in metals, few of which are the metals of chips: 17 activation energies were off by 11% on average (0.16 eV, at worst 0.59, and 8 too high), and their changes between hosts by 43%, with the right sign in 26 of the 27 large ones; 14 diffusivities were off by 1.3 decades on average (at worst 2.8, and 2 too high). That missed our marks for the diffusivities. Any other quantity here is unchecked. In tests, a still finer mesh moved barriers by up to 0.04 eV (3%) in eight cases, harder datasets at 600 eV by up to 0.01 eV (1%) in six, and a self-consistent density by as much in five. The fine mesh's own correction can be 0.2 eV (about 10%), so the path that the coarse one chose may not be quite the lowest. The cell's size wasn't tested. Relaxation volumes come from the coarse mesh, and were up to 12% off for five interstitials, and probably about 20% for copper's vacancy, though one doubtful test gave 50%. A hop that seemed to lie well under the highest had only one single point, which can miss its top.", "host": {"name": "Mo", "structure": "body-centred cubic", "space_group": "Im-3m (229)", "r²SCAN lattice constants, Å": [3.156, 3.156, 3.156], "r²SCAN bulk modulus, under a uniform stretch with no relaxation, GPa": 270, "supercell": "108 sites, about 13 Å or more from their images"}, "traps": "In r²SCAN, a vacancy binds this guest by 1.65 eV. Such traps lower the effective diffusivity, but not the steady permeation by interstitials.", "values": {"migration barrier in all three dimensions, eV": {"static": {"r²SCAN": 1.34, "r²SCAN+rVV10": 1.35, "PBEsol": 1.38, "RPBE": 1.28}, "with zero-point energies": {"r²SCAN": 1.3, "r²SCAN+rVV10": 1.32, "PBEsol": 1.34, "RPBE": 1.24}}, "agreement": "r²SCAN, r²SCAN+rVV10, PBEsol and RPBE put the lowest static barrier from 1.28 to 1.38 eV, a spread of 7% of r²SCAN's value.", "diffusivity": {"log₁₀ D, with D in m²/s": {"100 °C": {"r²SCAN": -24.6, "r²SCAN+rVV10": -24.8, "PBEsol": -25.1, "RPBE": -23.8}, "400 °C": {"r²SCAN": -16.6, "r²SCAN+rVV10": -16.7, "PBEsol": -16.8, "RPBE": -16.1}, "800 °C": {"r²SCAN": -12.9, "r²SCAN+rVV10": -12.9, "PBEsol": -13.0, "RPBE": -12.6}}, "activation energy at 400 °C, eV": {"r²SCAN": 1.33, "r²SCAN+rVV10": 1.35, "PBEsol": 1.37, "RPBE": 1.27}, "log₁₀ D₀ at 400 °C, with D₀ in m²/s": {"r²SCAN": -6.6, "r²SCAN+rVV10": -6.6, "PBEsol": -6.6, "RPBE": -6.6}}, "log₁₀ of the permeability, in atoms m⁻¹ s⁻¹": {"under CH₄ and H₂": {"100 °C": {"r²SCAN": -22.2, "r²SCAN+rVV10": -21.2, "PBEsol": -20.9, "RPBE": -20.8}, "400 °C": {"r²SCAN": 0.1, "r²SCAN+rVV10": 0.7, "PBEsol": 0.8, "RPBE": 0.9}, "800 °C": {"r²SCAN": 10.7, "r²SCAN+rVV10": 11.0, "PBEsol": 11.1, "RPBE": 11.2}}}}, "the lowest form, in r²SCAN": {"form": "The guest lies 1.58 Å from the nearest site, which is one of Mo.", "guest's nearest atoms' distances, Å": {"Mo": [1.95, 1.95, 2.17, 2.17, 2.17, 2.17]}, "guest's Bader charge, e": -1.49, "guest's Bader volume, Å³": 8.8, "quanta of the guest's vibrations, meV": [63, 63, 110], "relaxation volume, Å³": 8.1, "strain energy of the fixed cell, eV": 0.03, "atoms around the guest (x y z from it, Å)": "Mo 0.00 0.00 -1.95; Mo 0.00 0.00 1.95; Mo 1.54 -1.54 0.00; Mo -1.54 1.54 0.00; Mo -1.54 -1.54 0.00; Mo 1.54 1.54 0.00; Mo 0.00 3.16 1.60; Mo 3.16 0.00 1.60"}, "the highest saddle for travel in all three dimensions, in r²SCAN": {"on a hop in which": "the guest moves 1.58 Å", "form": "The guest lies 1.76 Å from the nearest site, which is one of Mo.", "guest's nearest atoms' distances, Å": {"Mo": [1.99, 1.99, 1.99, 1.99]}, "guest's Bader charge, e": -1.33, "guest's Bader volume, Å³": 9.2, "quanta of the guest's vibrations across the path, meV": [81, 81], "relaxation volume, Å³": 9.2, "strain energy of the fixed cell, eV": 0.04, "atoms around the guest (x y z from it, Å)": "Mo 0.00 0.80 -1.82; Mo 1.82 -0.80 0.00; Mo 0.00 0.80 1.82; Mo -1.82 -0.80 0.00; Mo -1.57 2.34 0.00; Mo 0.00 -2.34 -1.57; Mo 0.00 -2.34 1.57; Mo 1.57 2.34 0.00"}, "path": {"about": "These hops can be repeated without end, with any steps between forms that differ by under 0.35 Å, which are taken to have no barrier and aren't listed. Energies here are r²SCAN's with the quicker settings, which can be 0.1 eV or more off, over form A, which is the lowest. A form with no energy wasn't fully relaxed in DFT, and its shape may be a learned potential's.", "forms": {"A": {"energy, eV": 0.0, "form": "The guest lies 1.58 Å from the nearest site, which is one of Mo.", "guest's nearest atoms' distances, Å": {"Mo": [1.95, 1.95, 2.17, 2.17, 2.17, 2.17]}}}, "hops": [{"from": "A", "to": "A", "in which": "the guest moves 1.58 Å", "top, eV": 1.34}]}, "run_times": ["a perfect crystal, relaxed in r²SCAN in VASP, 4 runs (1 to 2 atoms): 62 to 124 s each on 32 vCPUs (AMD EPYC).", "a perfect crystal, relaxed in PBEsol in VASP, 3 runs (1 to 2 atoms): 40 to 49 s each on 32 vCPUs (AMD EPYC).", "a perfect crystal, relaxed in RPBE in VASP, 3 runs (1 to 2 atoms): 35 to 49 s each on 32 vCPUs (AMD EPYC, Intel Xeon).", "a perfect crystal, relaxed in r²SCAN+rVV10 in VASP, 3 runs (1 to 2 atoms): 50 to 160 s each on 32 vCPUs (AMD EPYC).", "a reference gas, relaxed in r²SCAN in VASP, with its vibrations, 2 runs (2 to 5 atoms): 197 to 443 s each on 16 vCPUs (AMD EPYC).", "a reference gas, relaxed in PBEsol in VASP, with its vibrations, 2 runs (2 to 5 atoms): 195 to 223 s each on 16 vCPUs (AMD EPYC).", "a reference gas, relaxed in RPBE in VASP, with its vibrations, 2 runs (2 to 5 atoms): 90 to 269 s each on 16 vCPUs (AMD EPYC, Intel Xeon).", "a reference gas, relaxed in r²SCAN+rVV10 in VASP, with its vibrations, 2 runs (2 to 5 atoms): 550 to 2,214 s each on 16 vCPUs (AMD EPYC).", "single points in r²SCAN and r²SCAN+rVV10 in VASP, with Bader charges by critic2, and r²SCAN's levels on the fine mesh, 3 runs (108 to 109 atoms): 5,263 to 7,525 s each on 32 vCPUs (AMD EPYC).", "a PBEsol single point in VASP, on the coarse mesh, 3 runs (108 to 109 atoms): 1,063 to 1,417 s each on 16 vCPUs (AMD EPYC).", "a RPBE single point in VASP, on the coarse mesh, 3 runs (108 to 109 atoms): 1,213 to 2,368 s each on 16 vCPUs (AMD EPYC, Intel Xeon).", "a search for forms and paths with the learned potential PET-OMat-S 1.0, which only proposes structures (109 atoms): 345 s on 8 vCPUs (AMD EPYC).", "a search for forms and paths with the learned potential PET-MAD-S 1.6, which only proposes structures (109 atoms): 527 s on 8 vCPUs (AMD EPYC).", "the choice of the next runs, with any further paths from the learned potential PET-OMat-S 1.0, 3 runs: 2 to 4 s each on 4 vCPUs (AMD EPYC, Intel Xeon).", "a r²SCAN single point in VASP, to screen a proposed structure, 3 runs (109 atoms): 1,977 to 2,218 s each on 16 vCPUs (AMD EPYC).", "a r²SCAN relaxation in VASP, with the guest's force constants (109 atoms): 2,409 s on 32 vCPUs (Intel Xeon).", "a r²SCAN search for a saddle in VASP, with the guest's force constants and a descent to its ends (109 atoms): 8,987 s on 32 vCPUs (AMD EPYC).", "PBEsol single points in VASP, with and without spin, 2 runs (109 atoms): 2,859 to 3,634 s each on 16 vCPUs (AMD EPYC)."]}